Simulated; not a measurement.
{"property": "local vibrational modes of a defect", "host": "zinc-blende ZnSe", "formula": "ZnSe", "defect": "N on a site of Se paired with a vacancy of Se", "symbol": "N_Se–v_Se", "charge": "-1", "space_group_of_the_host": "F-43m", "series": ["Local modes of N on a site of Se paired with another defect, in zinc-blende ZnSe", "Local modes of N_Se–v_Se in zinc-blende ZnSe, by charge", "Local modes of N_Se–v_Se(-1) across hosts"], "method": "Every value is calculated by DFT, and not measured, in the plane-wave PAW program VASP 6.6.1, and is in the meta-GGA r²SCAN unless it's under another method's name. The cell has 64 sites, on the lattice of r²SCAN in our DFT code, with a shifted 2×2×2 k-mesh, a cutoff of 500 eV and the PAW files N_GW_new, Se_GW and Zn_GW. Its charge has a uniform background, and its forces no correction for that. Each run began with a rough one in PBEsol, from neutral atoms, whose mismatch in charge can set off a BRMIX warning there. The form and spin that it starts from were the lowest at this charge in HSE06, in a search of many sites, shapes and spins in our DFT code, on an earlier build, in which this charge is stable for some Fermi levels. That leaves out states whose carrier spreads into the host's bands. Such a search misses a lower form in about 4% of cases. r²SCAN relaxed that start, and moved the light atom (N#1) by ±0.02 Å along three axes. The other force constants began as the perfect supercell's in r²SCAN, with guessed springs for new bonds. Those that a local mode needs were then calculated, by further moves along it, until at least 95% of it lay along calculated moves. That analysis is by our own code. To compare methods, r²SCAN, the screened hybrid HSE06 and the GGAs PBEsol and RPBE were each set to relax the defect in a cell of 64 sites with one k-point, and to move it there along the highest of those modes, up to three (only the highest of a degenerate set), allowing for a small change in their shape. All keep that one lattice. Each method's own would change its values. There is no dispersion term, spin–orbit coupling, temperature or zero-point expansion of the lattice.", "lab_check": "For modes of heavier atoms, r²SCAN passed a check against 45 measured lines in semiconductors, with none in an oxide. It found no mode for one. Its harmonic values of the rest were 2.0% off on average and 9% at worst, and its changes between defects in one host were 8% off, with the right sign in 269 of the 270 that were over 3%. HSE06 was about 2% off, and PBEsol and RPBE 3 to 4% too low. Over both H and heavier atoms, 45 isotope shifts were 4.6% off. Most of the measured lines were read in abstracts, reviews and tables, and no mode in a gap of the host's bands was among them.", "known_error": "No larger cell was tried in this host. In silicon, a cell of this size with this k-mesh mostly gave wavenumbers up to 3% lower than one of 216 sites, and another structure for H beside Pt or Ag. Harder PAW files at 950 eV changed 115 defects' modes by 0.5% on average and 7% at most. Moving every atom changed three defects' by at most 0.2%. A mode near a band's edge can count as local in one cell and not in another, and one can be missed if it's weakly localised, above all in a gap, or if it lies mostly on a displaced neighbour. Under 1,000 cm⁻¹ HSE06's values, which come from its forces, are now and then rough. ", "definitions": "A local mode here lies outside the perfect crystal's phonon bands (over 1% above their top, or in a gap and 2.5% clear of them), and has at least 30% of its kinetic energy on the light atoms and their neighbours. The defect's other atoms may have modes of their own, which are given apart, and only where they were calculated and lie over 2% above the bands. The point group is that of the atoms within about 3 Å of the defect, to 0.05 Å. Modes that it makes degenerate are given as one, at their mean, since the cell's shape and its k-points can split them, and can lower the point group too. Wavenumbers are harmonic unless they're called anharmonic, and are for each element's commonest isotope. Whether a mode shows in infrared absorption or Raman scattering isn't calculated. A light atom's force constants and own wavenumbers are with every other atom held, along its three principal axes, and aren't lines of a spectrum. Its quartiles are those of the wavenumbers among which its kinetic energy along that axis is shared once all atoms move. Inside the host's bands these are rough, since they rest mostly on the perfect crystal's force constants, and are no sharp lines. A small v is a vacancy.", "notes": ["In the search r²SCAN preferred a somewhat different structure, so in r²SCAN this one may be metastable."], "structure_in_r²SCAN": {"shape": "One N lies on a 4-fold site of Se, with 4 Zn at 1.92 to 1.99 Å. A 4-fold site of Se is empty, 4.11 Å from the N. Of the host's other atoms, these have drawn together: Zn–Zn from 4.01 to 2.93 Å and Zn–Zn from 4.01 to 2.93 Å.", "point_group": "Cs", "atoms_Å": {"N#1": "0.000 0.000 0.000", "Zn#2": "-0.928 1.398 0.929", "Zn#3": "1.068 -1.136 1.220", "Zn#4": "-1.220 -1.136 -1.069", "Zn#5": "1.171 1.101 -1.170", "Zn#6": "-4.035 0.833 4.034"}, "largest_force_left_eV/Å": 0.009}, "electrons_in_r²SCAN": {"net_spin_μB": 0, "least_gap_within_one_spin_at_the_k_point_eV": 2.29, "energies_of_other_net_spins_above_it_unrelaxed_with_64_sites_and_one_k_point_eV": {"2 μB": 2.59}}, "top_of_the_host's_phonon_bands_in_r²SCAN": "248 cm⁻¹, from the force constants of a perfect cell of 216 sites. Those lack the long-range field of the longest longitudinal optical waves, which may lie higher, or in a gap. Without that field a gap among the optical bands can also close, and a mode in it then isn't listed.", "local_modes": [{"r²SCAN_wavenumber_cm⁻¹": 595, "degeneracy": 1, "lies": "139% above the host's phonon bands", "motion": "It mainly stretches Zn#2–N#1.", "shares_of_its_kinetic_energy": {"N#1": 0.91, "Zn#2": 0.07}, "moves_for_a_longest_of_1": {"N#1": "0.29 -0.91 -0.28", "Zn#2": "-0.06 0.10 0.06"}, "changes_of_bonds_with_those_moves": {"N#1–Zn#2": 1.08, "N#1–Zn#4": -0.54, "N#1–Zn#3": -0.55, "N#1–Zn#5": 0.19}, "direction_of_N#1's_move": "24° from a ⟨100⟩ direction", "isotopes_in_r²SCAN": [{"change": "¹⁵N in place of ¹⁴N at N#1", "wavenumber_cm⁻¹": 576, "shift_cm⁻¹": -18.2}], "by_method_with_64_sites_and_one_k_point_cm⁻¹": {"r²SCAN": 596, "HSE06": 602, "PBEsol": 583, "RPBE": 580}, "methods'_range_as_%_of_their_mean": 3.8}, {"r²SCAN_wavenumber_cm⁻¹": 533, "degeneracy": 1, "lies": "114% above the host's phonon bands", "shares_of_its_kinetic_energy": {"N#1": 0.92, "Zn#3": 0.04, "Zn#4": 0.04}, "moves_for_a_longest_of_1": {"N#1": "0.71 0.01 0.70", "Zn#3": "-0.05 0.05 -0.06", "Zn#4": "-0.06 -0.05 -0.05"}, "changes_of_bonds_with_those_moves": {"N#1–Zn#4": 0.92, "N#1–Zn#3": -0.91}, "direction_of_N#1's_move": "1° from a ⟨110⟩ direction", "isotopes_in_r²SCAN": [{"change": "¹⁵N in place of ¹⁴N at N#1", "wavenumber_cm⁻¹": 516, "shift_cm⁻¹": -16.6}], "by_method_with_64_sites_and_one_k_point_cm⁻¹": {"r²SCAN": 533, "HSE06": 542, "PBEsol": 519, "RPBE": 524}, "methods'_range_as_%_of_their_mean": 4.3}, {"r²SCAN_wavenumber_cm⁻¹": 510, "degeneracy": 1, "lies": "105% above the host's phonon bands", "motion": "It mainly stretches Zn#5–N#1.", "shares_of_its_kinetic_energy": {"N#1": 0.91, "Zn#5": 0.06}, "moves_for_a_longest_of_1": {"N#1": "-0.64 -0.42 0.65", "Zn#2": "0.04 -0.03 -0.04", "Zn#5": "0.07 0.06 -0.07"}, "changes_of_bonds_with_those_moves": {"N#1–Zn#2": -0.38, "N#1–Zn#4": -0.32, "N#1–Zn#3": -0.33, "N#1–Zn#5": 1.1}, "direction_of_N#1's_move": "11° from a ⟨111⟩ direction", "isotopes_in_r²SCAN": [{"change": "¹⁵N in place of ¹⁴N at N#1", "wavenumber_cm⁻¹": 495, "shift_cm⁻¹": -15.7}], "by_method_with_64_sites_and_one_k_point_cm⁻¹": {"r²SCAN": 512, "HSE06": 518, "PBEsol": 495, "RPBE": 496}, "methods'_range_as_%_of_their_mean": 4.5}, {"r²SCAN_wavenumber_cm⁻¹": 259, "degeneracy": 1, "lies": "4% above the host's phonon bands, but so near them that the longest longitudinal optical waves, which the cell lacks, may reach it", "motion": "It's mostly a motion of other atoms, with under a tenth of its kinetic energy on N#1.", "shares_of_its_kinetic_energy": {"Zn#2": 0.27, "Zn#3": 0.18, "Zn#4": 0.18, "Zn#5": 0.17}, "moves_for_a_longest_of_1": {"N#1": "-0.18 0.25 0.19", "Zn#2": "-0.46 0.75 0.46", "Zn#3": "0.48 -0.46 0.47", "Zn#4": "-0.47 -0.46 -0.48", "Zn#5": "0.52 0.33 -0.52"}, "changes_of_bonds_with_those_moves": {"N#1–Zn#2": 0.64, "N#1–Zn#4": 0.95, "N#1–Zn#3": 0.94, "N#1–Zn#5": 0.87}}], "light_atoms_in_r²SCAN": [{"atom": "N#1", "neighbours_Å": {"Zn#2": 1.918, "Zn#4": 1.98, "Zn#3": 1.98, "Zn#5": 1.988}, "principal_axes": [{"axis": "-0.27 0.93 0.26", "force_constant_eV/Å²": 16.6, "own_wavenumber_cm⁻¹": 568, "quartiles_cm⁻¹": [590, 590, 590]}, {"axis": "-0.71 -0.01 -0.70", "force_constant_eV/Å²": 13.5, "own_wavenumber_cm⁻¹": 512, "quartiles_cm⁻¹": [530, 530, 530]}, {"axis": "0.65 0.38 -0.66", "force_constant_eV/Å²": 12.3, "own_wavenumber_cm⁻¹": 489, "quartiles_cm⁻¹": [510, 510, 510]}]}], "bonds_by_method_with_64_sites_and_one_k_point_Å": {"mean from N#1 to Zn#2, Zn#4, Zn#3 and Zn#5": {"r²SCAN": 1.966, "HSE06": 1.965, "PBEsol": 1.964, "RPBE": 1.975}}, "host_crystal": {"primitive_cell_Å": ["2.8333 -2.8333 0.0000", "-2.8333 0.0000 -2.8333", "2.8333 2.8333 0.0000"], "supercell_matrices": {"64 sites": [[-2, 0, 2], [-2, 0, -2], [-2, -4, -2]]}}, "run_times": ["r²SCAN relaxation, force constants and local modes, in VASP, in the small cell, on a 2×2×2 k-mesh (63 atoms): 4,100 s on 32 vCPUs (Intel Xeon).", "r²SCAN relaxation and displacements, in VASP, in the small cell (63 atoms): 1,711 s on 16 vCPUs (AMD EPYC).", "HSE06 relaxation and displacements, in VASP, in the small cell (63 atoms): 2,225 s on 32 vCPUs (AMD EPYC).", "PBEsol relaxation and displacements, in VASP, in the small cell (63 atoms): 635 s on 16 vCPUs (Intel Xeon).", "RPBE relaxation and displacements, in VASP, in the small cell (63 atoms): 663 s on 16 vCPUs (Intel Xeon).", "r²SCAN single point at another spin, in VASP, in the small cell (63 atoms): 152 s on 32 vCPUs (Intel Xeon)."]}